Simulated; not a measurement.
{"formula": "Y5Ni19", "space_group": "R-3m", "property": "orbital make-up of the electronic states", "method": {"name": "r²SCAN, with Löwdin's projections of the states", "program": "our DFT code", "known_error": "In our tests on 61 crystals, our DFT code and VASP agreed within 0.05 eV on a centre and 1 point on a share nine times in ten, but another choice of orbitals often changes a share by 10 to 60% of itself, and typically moves a centre by 0.1 eV, or by 0.3 for an early metal's d and 0.7 for a metal's p."}, "notes": ["Our DFT code projects the states on free atoms' orbitals, made orthogonal by Löwdin's method, and our own script averages over energy, so counts and shares are approximate.", "A shell's centre is the mean energy of the middle 80% of its filled states, over all its element's atoms, and its marks are the means around their 10% and 90% points. Its count includes its share of the bonds, so a formally empty shell has one too.", "Energies are from the Fermi level, and states are counted down to −12 eV, or −17 for Y 4d. A shell may have gaps between its marks, so its centre is a mean and needn't be a level. Weight in a distant band can pull a mark far out, and the centre too.", "Densities of states are of both spins, and are converged to about 5%, except beside narrow peaks and in dips. Those at the Fermi level are averaged over about 0.1 eV, so beside a steep edge they take in its tail.", "The rest of the states lies in shells that aren't named, such as most elements' outer s, or in no orbital, as between the atoms. Most metals' empty p shells aren't projected on, so their neighbours' counts and shares take in part of that weight.", "The d shell of Y is wide enough to take in part of the neighbours' states, so its weight in the filled states and at the Fermi level can be too high."], "caution": "The crystal's structure or ground state is in some doubt; see the notes after the results.", "structure": {"cell": {"a": 4.884, "c": 47.657}, "sites": [["Y", "3a", 0, 0, 0], ["Y", "6c", 0, 0, 0.0783], ["Y", "6c", 0, 0, 0.1516], ["Ni", "3b", 0, 0, 0.5], ["Ni", "6c", 0, 0, 0.2508], ["Ni", "6c", 0, 0, 0.3333], ["Ni", "6c", 0, 0, 0.4157], ["Ni", "18h", 0.1663, 0.8337, 0.2101], ["Ni", "18h", 0.1666, 0.8334, 0.2924]], "relaxed_in": "r²SCAN", "starting_structure": "a guess, made by putting other elements into another crystal's structure, and relaxing or resizing it with learned potentials"}, "values": {"filled_shells": {"Y 4d": {"electrons_per_atom": 2.3, "centre_eV": -2.74, "lower_mark_eV": -4.9, "upper_mark_eV": -0.8}, "Ni 3d": {"electrons_per_atom": 8.8, "centre_eV": -1.98, "lower_mark_eV": -3.5, "upper_mark_eV": -0.6}}, "states_at_the_fermi_level_per_eV_per_atom": 0.71, "mean_states_per_eV_per_atom_in_ranges_from_the_fermi_level": {"−1.5 to 0 eV": 1.9, "−0.3 to 0 eV": 0.8, "0 to 0.3 eV": 0.76, "0 to 1.5 eV": 0.61}, "shares_at_the_fermi_level_percent": {"Ni 3d": 74, "Y 4d": 11, "the rest": 16}, "states_at_the_fermi_level_per_eV_per_atom_of_its_element": {"Y 4d": 0.36, "Ni 3d": 0.66}}, "ground_state": {"method": "r²SCAN", "program": "our DFT code", "energy_above_hull_meV_per_atom": 0, "magnetic_order": "ferromagnetic", "kind_of_order_is_decided_in_this_method": false}, "notes_on_the_results": {"notes": ["Within 1.5 eV of the Fermi level the density of states, per eV and atom and averaged over about 0.1 eV, is highest (2.84) at −1.00 eV. Within 1.5 eV of the Fermi level it is lowest (0.44) at +0.65 eV.", "The remaining notes are on the crystal's structure and ground state.", "The magnetic order is undecided, since the lowest states are too close to rank with confidence. DFT often gives a metal weak moments that the real one lacks, so this one's may not be real."]}, "run_times": {"this_property": ["Our DFT code, r²SCAN single point with density of states (24 atoms, 9×9×9 k-mesh, 16×16×16 k-mesh for the density of states, spin-polarised): 15 min on 16 vCPUs (Intel Xeon)."]}}